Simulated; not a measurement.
{"formula": "Na4MgGe2S6", "space_group": "C2", "property": "effective masses", "method": {"name": "r²SCAN without spin–orbit coupling or phonons, as the bare bands' conductivity masses, averaged over each edge's carriers at 300 K", "program": "The DFT code and BoltzTraP2 26.3.1", "known_error": "In our tests against HSE06 with spin–orbit coupling, r²SCAN's mean masses were 8% off for the electrons of 12 semiconductors and 13% off for the holes of nine, which were mostly too light."}, "notes": ["A carrier's mass is the harmonic mean over directions.", "The distance to the next band is the least at one k-point, among the states within 0.1 eV of the edge.", "Coordinates of k are in the reciprocal axes of the conventional cell.", "The remaining notes are on the crystal's structure and ground state.", "The gap in r²SCAN is typically 20 to 30% too narrow, by our tests."], "structure": {"cell": {"a": 7.443, "b": 11.422, "c": 6.795, "beta": 106.76}, "sites": [["Na", "2a", 0, 0, 0], ["Na", "2a", 0, 0.3159, 0], ["Na", "2a", 0, 0.675, 0], ["Na", "2b", 0, 0.8491, 0.5], ["Mg", "2b", 0, 0.4843, 0.5], ["Ge", "4c", 0.1674, 0.162, 0.5556], ["S", "4c", 0.2224, 0.5059, 0.2551], ["S", "4c", 0.2276, 0.6522, 0.7173], ["S", "4c", 0.2345, 0.3296, 0.7324]], "relaxed_in": "r²SCAN", "starting_structure": "a guess, made by putting other elements into another crystal's structure, and relaxing or resizing it with learned potentials"}, "values": {"electron_mass_mₑ": 1.0, "electron_masses_by_direction_mₑ": {"at 7° from [101]": 0.7, "along b": 0.73, "at 2° from [10−1]": 7.0}, "electron_density_of_states_mass_mₑ": 1.9, "effective_density_of_conduction_states_at_300_K_per_cm3": 6.4e+19, "conduction_bottom_at": "near k = (0.15, 0, 0.38)", "distance_to_the_next_conduction_band_eV": 0.97, "hole_mass_mₑ": 1.8, "hole_masses_by_direction_mₑ": {"at 4° from the normal to the bc plane": 0.86, "along b": 2.6, "at 4° from c": 8.6}, "hole_density_of_states_mass_mₑ": 4.0, "effective_density_of_valence_states_at_300_K_per_cm3": 2e+20, "valence_top_at": "near k = (0.32, 0, 0.19)", "distance_to_the_next_valence_band_eV": 0.39}, "ground_state": {"method": "r²SCAN", "program": "dft", "energy_above_hull_meV_per_atom": 0, "magnetic_order": "none"}, "notes_on_the_results": {"notes": ["The conduction band comes within 0.02 eV of its bottom at the zone-boundary point k = (0, 0, 0.5) too."]}, "run_times": {"this_property": ["r²SCAN single point with band energies, 5 runs (13 atoms, 36 k-points): from 5 s (bands at 64 k-points) to 32 s (bands at 320 k-points) on 16 vCPUs, summing to 1.9 min.", "r²SCAN single point with band energies (13 atoms, 36 k-points, bands at 2 k-points): 12 s on 4 vCPUs (Intel Xeon).", "BoltzTraP2, band interpolation and Boltzmann transport (13 atoms, 3 bands, 578 irreducible k-points): 4 s on 4 vCPUs (AMD EPYC).", "Together these used 31 vCPU-minutes."]}}